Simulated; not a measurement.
{"material": "amorphous Si₈₆Ta₁₄ oxynitride with 22% N", "family": "silicate, aluminate and oxynitride glasses", "design": {"Al": 0, "Mg": 0, "Sr": 0, "La": 0, "Y": 0, "Sc": 0, "Ta": 14, "Ti": 0, "nitrogen": 22}, "nominal_atomic_percent": {"Si": 30.02, "Ta": 4.89, "O": 50.77, "N": 14.32}, "method": "One small cell of this glass, which a learned potential quenched from the melt. r²SCAN in the DFT code relaxed the atoms without spin, in a cell whose volume the potential had set, and HSE06 was run on the result. A gap lies between a cell's highest filled and lowest empty levels at Γ, so tail and defect states count. The formation energy is from the elements' crystals and O₂ and N₂ molecules, with no correction. The quench is many orders of magnitude faster than any real melt's, and the glass has no hydrogen or pores, so a deposited film may be denser or lighter. This composition may crystallise, unmix or lose nitrogen when it is really melted.", "check_against_measurements": "None of these values has been checked against measurements.", "atoms_in_the_cell": {"N": 12, "O": 42, "Si": 25, "Ta": 4}, "shows_crystalline_order": false, "formation_energy_ev_per_atom": -2.369, "r2scan_gap_ev": 2.573, "hse06_gap_ev": 3.592, "relaxation": {"converged": true, "steps": 11, "energy_change_ev": -0.29, "largest_force_left_ev_per_angstrom": 0.02}, "structure_from_the_learned_potential": {"cubic_cell_side_angstrom": 10.564, "positions_angstrom": {"N": [[6.996, 5.644, 6.079], [8.427, 0.955, 3.252], [3.072, 10.207, 9.935], [6.654, 1.825, 1.357], [9.473, 2.182, 0.826], [0.924, 8.456, 5.114], [4.017, 5.411, 7.401], [4.109, 1.889, 3.16], [3.123, 4.365, 2.196], [10.074, 2.301, 5.346], [8.378, 8.012, 5.224], [0.873, 4.592, 1.126]], "O": [[4.616, 7.965, 3.392], [0.008, 8.307, 7.592], [4.203, 1.697, 0.522], [9.774, 6.311, 9.209], [3.118, 4.782, 9.955], [9.483, 5.617, 4.816], [9.777, 10.454, 5.157], [1.793, 2.484, 0.264], [8.145, 4.292, 9.406], [3.007, 9.825, 3.999], [1.692, 4.409, 6.349], [1.576, 6.156, 8.269], [6.295, 1.042, 8.406], [1.24, 8.158, 9.844], [7.803, 1.412, 6.243], [5.006, 10.296, 2.268], [6.205, 9.686, 4.74], [3.025, 6.555, 5.263], [5.65, 4.122, 3.095], [7.662, 9.696, 7.166], [1.708, 1.355, 4.342], [1.818, 6.779, 2.758], [3.811, 4.076, 4.882], [7.152, 8.989, 2.48], [5.663, 3.709, 9.595], [9.691, 9.04, 3.048], [8.198, 3.68, 2.699], [8.79, 10.194, 0.815], [6.417, 6.164, 9.087], [0.512, 0.422, 10.233], [3.653, 7.369, 9.355], [8.836, 0.808, 8.889], [0.025, 3.674, 9.377], [5.819, 8.068, 6.66], [0.976, 4.471, 3.882], [3.656, 2.286, 8.144], [2.069, 0.473, 1.877], [6.813, 5.213, 0.976], [7.382, 6.097, 3.402], [2.552, 8.809, 7.56], [1.115, 0.163, 6.69], [9.63, 4.561, 7.185]], "Si": [[1.593, 5.149, 2.585], [8.744, 1.274, 4.912], [1.189, 9.065, 6.724], [9.85, 8.772, 4.646], [3.132, 5.061, 5.967], [3.104, 5.928, 8.78], [5.707, 9.183, 3.232], [7.032, 8.881, 5.916], [8.126, 2.19, 2.002], [9.501, 0.726, 10.402], [0.163, 3.239, 0.361], [0.605, 0.99, 5.427], [6.756, 4.835, 9.982], [5.168, 1.319, 1.838], [6.998, 4.789, 2.542], [8.016, 6.304, 4.904], [2.816, 0.733, 3.304], [9.538, 4.741, 8.765], [2.697, 8.752, 9.24], [2.038, 0.617, 0.245], [2.496, 4.014, 0.654], [8.478, 9.938, 2.392], [4.145, 3.6, 3.364], [7.697, 0.638, 7.719], [0.454, 7.245, 8.761]], "Ta": [[10.561, 4.231, 5.537], [5.816, 6.304, 7.295], [2.705, 7.907, 4.015], [4.912, 2.001, 9.3]]}}, "structure_relaxed_by_dft": {"cubic_cell_side_angstrom": 10.564, "positions_angstrom": {"N": [[6.908, 5.65, 6.054], [8.451, 0.967, 3.252], [3.179, 10.386, 9.767], [6.643, 1.828, 1.377], [9.473, 2.222, 0.813], [0.917, 8.432, 5.106], [3.988, 5.474, 7.411], [4.095, 1.865, 3.19], [3.118, 4.332, 2.254], [10.096, 2.305, 5.351], [8.364, 7.971, 5.188], [0.908, 4.624, 1.131]], "O": [[4.639, 7.97, 3.37], [0.039, 8.311, 7.609], [4.14, 1.769, 0.575], [9.79, 6.379, 9.256], [3.223, 4.849, 10.033], [9.379, 5.523, 4.801], [9.768, 10.444, 5.168], [1.796, 2.523, 0.241], [8.184, 4.292, 9.487], [2.992, 9.803, 3.95], [1.636, 4.511, 6.378], [1.594, 6.189, 8.408], [6.201, 0.879, 8.281], [1.317, 8.3, 9.825], [7.803, 1.446, 6.23], [5.0, 10.303, 2.246], [6.211, 9.651, 4.741], [3.064, 6.546, 5.218], [5.639, 4.077, 3.221], [7.798, 9.704, 7.097], [1.638, 1.311, 4.239], [1.873, 6.79, 2.721], [3.733, 4.03, 4.94], [7.168, 9.029, 2.464], [5.73, 3.41, 9.553], [9.706, 9.037, 3.041], [8.184, 3.677, 2.717], [8.853, 10.22, 0.814], [6.312, 5.97, 9.118], [0.552, 0.476, 10.183], [3.714, 7.458, 9.342], [8.782, 0.834, 8.906], [0.058, 3.742, 9.389], [5.887, 8.106, 6.776], [0.941, 4.542, 3.913], [3.572, 2.323, 8.194], [2.106, 0.435, 1.802], [6.67, 5.046, 0.979], [7.322, 6.079, 3.367], [2.586, 8.799, 7.504], [1.157, 0.159, 6.667], [9.616, 4.618, 7.222]], "Si": [[1.602, 5.136, 2.606], [8.756, 1.272, 4.916], [1.198, 9.056, 6.712], [9.852, 8.754, 4.635], [3.115, 5.074, 6.0], [3.142, 5.984, 8.841], [5.724, 9.212, 3.208], [7.052, 8.876, 5.924], [8.116, 2.198, 1.999], [9.532, 0.767, 10.386], [0.169, 3.288, 0.37], [0.607, 0.965, 5.398], [6.687, 4.629, 9.98], [5.153, 1.345, 1.85], [6.939, 4.734, 2.547], [7.947, 6.281, 4.87], [2.804, 0.703, 3.258], [9.545, 4.809, 8.814], [2.772, 8.856, 9.177], [2.103, 0.708, 0.187], [2.541, 4.026, 0.675], [8.506, 9.948, 2.381], [4.13, 3.566, 3.431], [7.673, 0.632, 7.698], [0.486, 7.312, 8.83]], "Ta": [[10.515, 4.242, 5.57], [5.805, 6.312, 7.334], [2.752, 7.887, 3.968], [4.788, 1.742, 9.266]]}}, "run_times": ["a learned potential's quench at 7 K/ps in LAMMPS, 4 melts to a run, 4 runs (398 to 404 atoms): 4,102 to 4,145 s each on 4 vCPUs (AMD EPYC).", "a learned potential's quench of 6 small cells in LAMMPS (83 atoms): 204 s on 4 vCPUs (AMD EPYC).", "r²SCAN relaxation, 6 runs (83 atoms): 41 to 138 s each on 16 vCPUs (Intel Xeon).", "r²SCAN single point, 6 runs (83 atoms): 7 to 20 s each on 16 vCPUs (Intel Xeon).", "HSE06 single point, 6 runs (83 atoms): 26 to 42 s each on 16 vCPUs (Intel Xeon)."]}